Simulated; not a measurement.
{"formula": "EuRuB", "space_group": "P4/nmm", "property": "magnetic ground state among collinear orders", "method": {"name": "r²SCAN+rVV10", "program": "dft", "known_error": "On compounds whose moments are Eu's in our tests, it told rightly whether a magnet has a net moment or is an antiferromagnet in 40 of 65, gave a net moment to 25 of the 51 antiferromagnets, and gave moments to all 6 that have no magnetic order. Its competing phases and elements may have used any of our builds. Put on one zero, their energies agreed within 0.13 meV per atom in nine of ten, but about one magnetic run in fifty ended in another state."}, "notes": ["The moments are spins alone, and a site's is that within a sphere whose radius is about 0.4 of its atom's shortest bond.", "The polarisation is averaged over about 0.1 eV.", "Eu's filled 4f levels lie too high, and can add states of one spin at the Fermi level, so the polarisation may be far too large.", "r²SCAN puts Eu's filled 4f levels too high, which narrows the gap of a compound of divalent Eu or closes it, and its volume can be 5% too small."], "caution": "Some of these results are doubtful; see the notes after them.", "values": {"magnetic_order": "ferromagnetic", "kind_of_order_is_decided_in_this_method": true, "net_moment_μB_per_formula_unit": 7.75, "magnetisation_T": 1.48, "site_moments_μB": {"Eu": 6.91}, "spin_polarisation_at_fermi_level_percent": 32, "list_of_orders": [{"order": "parallel spins", "energy_meV_per_magnetic_atom": 0}, {"order": "spins opposed in none of the Eu–Eu pairs at 3.98 Å, none at 4.10 Å and all at 5.51 Å", "energy_meV_per_magnetic_atom": 7.2}, {"order": "spins opposed in 1/4 of the Eu–Eu pairs at 3.98 Å, 1/4 at 4.10 Å and 1/4 at 5.51 Å", "energy_meV_per_magnetic_atom": 61}, {"order": "spins opposed in half of the Eu–Eu pairs at 3.98 Å, half at 4.10 Å and half at 5.51 Å", "energy_meV_per_magnetic_atom": 124}, {"order": "spins opposed in all of the Eu–Eu pairs at 3.98 Å, half at 4.10 Å and half at 5.51 Å", "energy_meV_per_magnetic_atom": 167}]}, "structure": {"origin_choice": 2, "cell": {"a": 3.975, "c": 7.724}, "sites": [["Eu", "2c", 0.25, 0.25, 0.3066], ["Ru", "2a", 0.75, 0.25, 0], ["B", "2c", 0.25, 0.25, 0.9106]], "relaxed_in": "r²SCAN+rVV10", "starting_structure": "a guess, made by putting other elements into another crystal's structure, and relaxing or resizing it with learned potentials"}, "ground_state": {"method": "r²SCAN+rVV10", "program": "dft", "energy_above_hull_meV_per_atom": 18}, "notes_on_the_results": {"notes": ["By their coarse meshes of k-points, the list's energies can be several meV off.", "This is the lowest state found from seven collinear starts. The list's distances and energies, per Eu, are from rougher runs with fewer k-points, on the structure relaxed from parallel spins. With the full k-points, and relaxed only where that promised a gain, the best other state lies 6.2 meV per Eu higher. The list leaves out further states, from +194 up.", "r²SCAN+rVV10 can choose the wrong magnetic order in a metal."]}}